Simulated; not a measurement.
{"formula": "Ca10Sn6F", "space_group": "I-42m", "property": "orbital make-up of the electronic states", "method": {"name": "r²SCAN, with Löwdin's projections of the states", "program": "our DFT code", "known_error": "In our tests on 61 crystals, our DFT code and VASP agreed within 0.05 eV on a centre and 1 point on a share nine times in ten, but another choice of orbitals often changes a share by 10 to 60% of itself, and typically moves a centre by 0.1 eV, or by 0.3 for an early metal's d and 0.7 for a metal's p."}, "notes": ["Our DFT code projects the states on free atoms' orbitals, made orthogonal by Löwdin's method, and our own script averages over energy, so counts and shares are approximate.", "A shell's centre is the mean energy of the middle 80% of its filled states, over all its element's atoms, and its marks are the means around their 10% and 90% points. Its count includes its share of the bonds, so a formally empty shell has one too.", "What a shell has below the lowest energy that is counted, as in the 2s bands of N, O and F, is left out, so its count can be short.", "Energies are from the Fermi level, and states are counted down to −12 eV, or −17 for Sn 5s. A shell may have gaps between its marks, so its centre is a mean and needn't be a level. Weight in a distant band can pull a mark far out, and the centre too.", "Densities of states are of both spins, and are converged to about 5%, except beside narrow peaks and in dips. Those at the Fermi level are averaged over about 0.1 eV, so beside a steep edge they take in its tail.", "The rest of the states lies in shells that aren't named, such as most elements' outer s, or in no orbital, as between the atoms. Most metals' empty p shells aren't projected on, so their neighbours' counts and shares take in part of that weight.", "The empty d shell of Ca is projected on for the shares, and not for the counts.", "The d shell of Ca is wide enough to take in part of the neighbours' states, so its weight at the Fermi level can be too high.", "These states are calculated without spin–orbit coupling, which would split Sn 5p."], "values": {"filled_shells": {"Sn 5s": {"electrons_per_atom": 1.7, "centre_eV": -6.72, "lower_mark_eV": -8.1, "upper_mark_eV": -4.7}, "Sn 5p": {"electrons_per_atom": 4.1, "centre_eV": -1.31, "lower_mark_eV": -2.8, "upper_mark_eV": -0.2}, "F 2p": {"electrons_per_atom": 5.8, "centre_eV": -7.26, "lower_mark_eV": -7.3, "upper_mark_eV": -7.1}}, "states_at_the_fermi_level_per_eV_per_atom": 0.67, "mean_states_per_eV_per_atom_in_ranges_from_the_fermi_level": {"−1.5 to 0 eV": 0.75, "−0.3 to 0 eV": 0.74, "0 to 0.3 eV": 0.2, "0 to 1.5 eV": 0.26}, "shares_at_the_fermi_level_percent": {"Sn 5p": 57, "Ca 3d": 40, "the rest": 3}, "states_at_the_fermi_level_per_eV_per_atom_of_its_element": {"Ca 3d": 0.46, "Sn 5s": 0.004, "Sn 5p": 1.08, "F 2p": 0.011}}, "structure": {"cell": {"a": 8.176, "c": 15.057}, "sites": [["Ca", "4d", 0, 0.5, 0.25], ["Ca", "8i", 0.1603, 0.1603, 0.0993], ["Ca", "8i", 0.1775, 0.1775, 0.3917], ["Sn", "4c", 0, 0.5, 0], ["Sn", "8i", 0.1253, 0.1253, 0.7446], ["F", "2a", 0, 0, 0]], "relaxed_in": "r²SCAN", "starting_structure": "a guess, made by putting other elements into another crystal's structure, and relaxing or resizing it with learned potentials"}, "ground_state": {"method": "r²SCAN", "program": "our DFT code", "energy_above_hull_meV_per_atom": 5, "magnetic_order": "none"}, "notes_on_the_results": {"notes": ["Within 1.5 eV of the Fermi level the density of states, per eV and atom and averaged over about 0.1 eV, is highest (1.10) at −0.80 eV. It stays above half of that from −1.58 to −0.43 eV, which reaches beyond those 1.5 eV. Within 1.5 eV of the Fermi level it is lowest (0.029) at +0.30 eV."]}, "run_times": {"this_property": ["Our DFT code, r²SCAN single point with density of states, 2 runs (17 atoms, 5×5×5 k-mesh, 9×9×9 k-mesh for the density of states): 69 to 71 s each on 16 vCPUs (AMD EPYC).", "Of these, the runs added for the analysis of the shells (methods run: r²SCAN) used 19 vCPU-minutes.", "Of these, the runs added for the analysis of the Fermi level (methods run: r²SCAN) used 18 vCPU-minutes.", "A calculation may also rest on runs that weren't added for it."]}}